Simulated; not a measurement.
{"formula": "CdH2P2O7", "space_group": "C2/c", "property": "elastic stiffness", "method": {"name": "r²SCAN, from the stresses under strains of about 1% with the atoms relaxed, at 0 K", "program": "dft", "known_error": "In our tests of r²SCAN on semiconductors and insulators without moments, the bulk modulus was typically 6% from the measured one (167 crystals), and the shear modulus 4%, mostly too high (57)."}, "notes": ["The constants are the independent ones, in Voigt's notation, with x along a and y in the plane of a and b.", "The first three moduli are a polycrystal's, as Hill's means of Reuss's and Voigt's bounds, and they give the sound speeds and the Debye temperature. The hydrostatic bulk modulus is a single crystal's, in the limit of zero pressure. The minimum conductivity is Cahill's estimate of what vibrations alone would carry in the same solid fully disordered, at high temperature, and isn't the crystal's.", "An elastically stable crystal can still have unstable vibrations.", "The remaining notes are on the crystal's structure and ground state.", "The gap in r²SCAN is typically 20 to 30% too narrow, by our tests."], "values": {"bulk_modulus_GPa": 57.5, "shear_modulus_GPa": 27.8, "young_modulus_GPa": 71.7, "poisson_ratio": 0.29, "elastically_stable": true, "elastic_constants_GPa": {"C11": 123, "C12": 42.7, "C13": 49.1, "C22": 110, "C23": 39.8, "C33": 62.9, "C44": 34.6, "C55": 38.2, "C66": 28.1, "C15": -34.8, "C25": -2.6, "C35": -7.4, "C46": 7.4}, "density_g_per_cm3": 3.5, "hydrostatic_bulk_modulus_GPa": 52.9, "bulk_modulus_bounds_GPa": [52.9, 62.1], "shear_modulus_bounds_GPa": [24.4, 31.1], "universal_anisotropy_index": 1.5, "bulk_over_shear_modulus": 2.07, "young_moduli_along_x_y_z_GPa": [59.8, 81.6, 37.2], "linear_compressibilities_along_x_y_z_per_TPa": [4.25, 3.61, 11.0], "longitudinal_sound_speed_km_per_s": 5.2, "transverse_sound_speed_km_per_s": 2.82, "mean_sound_speed_km_per_s": 3.14, "debye_temperature_K": 416, "minimum_lattice_thermal_conductivity_W_per_m_K": 1.2}, "structure": {"cell": {"a": 7.239, "b": 8.055, "c": 9.56, "beta": 100.89}, "sites": [["Cd", "4a", 0, 0, 0], ["H", "8f", 0.2083, 0.2922, 0.1481], ["P", "8f", 0.165, 0.3838, 0.6869], ["O", "4e", 0, 0.5261, 0.25], ["O", "8f", 0.0893, 0.2389, 0.599], ["O", "8f", 0.1885, 0.1732, 0.1767], ["O", "8f", 0.2453, 0.0224, 0.8823]], "relaxed_in": "r²SCAN", "starting_structure": "a guess, made by putting other elements into another crystal's structure, and relaxing or resizing it with learned potentials"}, "ground_state": {"method": "r²SCAN", "program": "dft", "energy_above_hull_meV_per_atom": 0, "magnetic_order": "none"}, "run_times": {"this_property": ["r²SCAN relaxation in a fixed cell for the elastic constants, 9 runs (24 atoms, 72 k-points): from 7 s (5 steps) to 38 s (8 steps) on 16 vCPUs, summing to 2.9 min."]}}